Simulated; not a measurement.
{"formula": "LaSAt", "space_group": "R-3m", "property": "Bader charges", "method": {"name": "r²SCAN+rVV10, with Bader's analysis of the density", "program": "our DFT code", "known_error": "In our tests on over 100 crystals, our DFT code's and VASP's mean charges of an element differed by 0.01 e in the median, and by about 0.3 e at most, in perchlorates, where our DFT code's match a calculation with all the electrons."}, "notes": ["A Bader charge is not an oxidation state: in a salt it's usually smaller, and in an alloy it also counts how the atoms share the space.", "Our own script averages the atoms' charges, and gives any maximum of the density on a bond between two like atoms of a non-metal or metalloid to those atoms.", "The values leave out spin–orbit coupling.", "The remaining notes are on the crystal's structure and ground state.", "Nearly all the compounds of At from which the hull is built are copies of like elements' compounds, so a missing competing phase is likelier than usual.", "Spin–orbit coupling, left out unless a result names it, is strong in At. In our r²SCAN tests it raised four astatides' formation energies by 0.2 eV per At atom, lowered KAtF₄'s by as much, and narrowed the astatides' gaps by up to 0.9 eV.", "The gap in r²SCAN+rVV10 is typically 20 to 30% too narrow, by our tests.", "With spin–orbit coupling a gap in r²SCAN+rVV10 is usually too narrow, so it needn't be nearer the real one than the gap without."], "structure": {"cell": {"a": 4.731, "c": 33.71}, "sites": [["La", "6c", 0, 0, 0.1127], ["S", "6c", 0, 0, 0.1983], ["At", "6c", 0, 0, 0.3828]], "relaxed_in": "r²SCAN+rVV10", "starting_structure": "a guess, made by putting other elements into another crystal's structure, with its cell estimated from like compounds, by learned potentials and a fit to DFT's volumes"}, "values": {"mean_charges_e": {"La": 1.89, "S": -1.26, "At": -0.63}, "mean_basin_volumes_Å3": {"La": 22.3, "S": 30.6, "At": 55.5}}, "ground_state": {"method": "r²SCAN+rVV10", "program": "our DFT code", "energy_above_hull_meV_per_atom": 0, "magnetic_order": "none"}, "run_times": {"this_property": ["Our DFT code, r²SCAN+rVV10 single point with Bader charges (6 atoms, 242 k-points): 33 s on 4 vCPUs (Intel Xeon)."]}}